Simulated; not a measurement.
{"series": "Adsorption of trimethylsilyl compounds, Me3SiX, on 4H-SiC(0001), with one H on each top Si atom", "what_changes": "the group X", "about": "These values are gathered from the members' own records, and the series may have further members that aren't given here. A pair of members is compared in the methods that have both. The methods disagree on it if two put it in opposite orders, each by more than any stated margin, and it's otherwise too close to tell if one is within that margin. Signs are counted likewise. A percentage is null where the mean size is within the margin. Agreement between methods doesn't show that they're right.", "quantities": [{"quantity": "adsorption energy, in eV", "methods_and_checks": ["Plane-wave PAW DFT, with one adsorbate in a periodic slab's cell. A learned potential proposed the poses, r²SCAN+rVV10 relaxed the best, and the other functionals took its lowest structure, which they relaxed again on metals and left as it was elsewhere, so another form may be lower in them. Each value is for the lowest structure found in which the adsorbate stays whole, counted from the clean slab and the free adsorbate, and is negative for binding. A member that reacted in every start, or in effect in its lowest structure, is missing. Reactions weren't searched for and no barrier was calculated, so a member with no remark on a lower product may be only metastable too. Members can also differ in their cell, as each one's coverage shows, and unlike surfaces in their slab's thickness and in how fully they're ended."], "members": [{"member": "SiHMe3", "note": "1.0 per nm²; no bond to the surface; its class is unchecked against measurements", "r²SCAN+rVV10": -0.25, "rev-vdW-DF2": -0.26, "RPBE-D3": -0.3, "HSE06-D3": -0.37, "ωB97M-V": -0.32}, {"member": "SiMe4", "note": "1.0 per nm²; no bond to the surface; its class is unchecked against measurements", "r²SCAN+rVV10": -0.26, "rev-vdW-DF2": -0.27, "RPBE-D3": -0.31, "HSE06-D3": -0.39, "ωB97M-V": -0.34}, {"member": "SiMe3Cl", "note": "1.0 per nm²; no bond to the surface; its class is unchecked against measurements", "r²SCAN+rVV10": -0.28, "rev-vdW-DF2": -0.28, "RPBE-D3": -0.32, "HSE06-D3": -0.41, "ωB97M-V": -0.36}, {"member": "SiMe3(NMe2)", "note": "1.0 per nm²; no bond to the surface; its class is unchecked against measurements", "r²SCAN+rVV10": -0.41, "rev-vdW-DF2": -0.42, "RPBE-D3": -0.45, "HSE06-D3": -0.56, "ωB97M-V": -0.53}, {"member": "SiMe3(NHSiMe3)", "note": "0.6 per nm²; no bond to the surface; its class is unchecked against measurements", "r²SCAN+rVV10": -0.4, "rev-vdW-DF2": -0.4, "RPBE-D3": -0.46, "HSE06-D3": -0.58, "ωB97M-V": -0.51}], "agreement": {"margin": 0.05, "all methods": {"on_each_member's_sign": {"agree": 5, "disagree": 0}, "on_each_pair's_order": {"agree": 6, "disagree": 0, "too_close_to_tell": 4}}, "rev-vdW-DF2 against r²SCAN+rVV10": {"on_each_member's_sign": {"agree": 5, "disagree": 0}, "on_each_pair's_order": {"agree": 6, "disagree": 0, "too_close_to_tell": 4}, "mean_difference": -0.006, "mean_absolute_difference_as_percent_of_the_mean_size": 1.9, "mean_absolute_difference_in_changes_between_members_as_percent_of_their_mean_size": 6.5}, "RPBE-D3 against r²SCAN+rVV10": {"on_each_member's_sign": {"agree": 5, "disagree": 0}, "on_each_pair's_order": {"agree": 6, "disagree": 0, "too_close_to_tell": 4}, "mean_difference": -0.048, "mean_absolute_difference_as_percent_of_the_mean_size": 15.0, "mean_absolute_difference_in_changes_between_members_as_percent_of_their_mean_size": 10.9}, "HSE06-D3 against r²SCAN+rVV10": {"on_each_member's_sign": {"agree": 5, "disagree": 0}, "on_each_pair's_order": {"agree": 6, "disagree": 0, "too_close_to_tell": 4}, "mean_difference": -0.142, "mean_absolute_difference_as_percent_of_the_mean_size": 44.4, "mean_absolute_difference_in_changes_between_members_as_percent_of_their_mean_size": 30.4}, "ωB97M-V against r²SCAN+rVV10": {"on_each_member's_sign": {"agree": 5, "disagree": 0}, "on_each_pair's_order": {"agree": 6, "disagree": 0, "too_close_to_tell": 4}, "mean_difference": -0.092, "mean_absolute_difference_as_percent_of_the_mean_size": 28.7, "mean_absolute_difference_in_changes_between_members_as_percent_of_their_mean_size": 28.3}}}]}